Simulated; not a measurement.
{"formula": "BeS", "space_group": "P6_3mc", "property": "surface energy and band edges", "of": {"face": "(1 1 -2 1)", "terminations": ["BeS, with BeS at 0.12 Å beneath it as cut", "BeS, with BeS at 0.12 Å beneath it as cut"]}, "method": {"name": "r²SCAN on a slab", "program": "dft"}, "notes": ["The cut breaks 12.3 Be–S (2.11 Å) bonds per nm², for the two new faces together.", "The slab's two sides end in the same planes, but their atoms may lie differently, so its energy and stress are their means, and any pair of numbers has one for each.", "The slab is bare and stoichiometric. A learned potential (PET-OMat) chose its cut.", "The remaining notes are on the crystal's structure and ground state.", "The gap in r²SCAN is typically 20 to 30% too narrow, by our tests."], "caution": "Some of these results are doubtful; see the notes after them.", "structure": {"cell": {"a": 3.442, "c": 39.393}, "sites": [["Be", "2a", 0, 0, 0], ["Be", "2a", 0, 0, 0.2141], ["Be", "2b", "1/3", "2/3", 0.0714], ["Be", "2b", "1/3", "2/3", 0.2855], ["Be", "2b", "1/3", "2/3", 0.4286], ["Be", "2b", "1/3", "2/3", 0.6428], ["Be", "2b", "1/3", "2/3", 0.857], ["S", "2a", 0, 0, 0.0535], ["S", "2a", 0, 0, 0.2677], ["S", "2b", "1/3", "2/3", 0.1249], ["S", "2b", "1/3", "2/3", 0.339], ["S", "2b", "1/3", "2/3", 0.4821], ["S", "2b", "1/3", "2/3", 0.6963], ["S", "2b", "1/3", "2/3", 0.9107]], "relaxed_in": "r²SCAN", "starting_structure": "a guess, made by putting other elements into another crystal's structure, and relaxing or resizing it with learned potentials", "slab": {"atoms": 252, "thickness_A": 15.5, "surface_cell": {"a": 5.96, "b": 39.54, "gamma": 85.7}}}, "values": {"mean_surface_energy_J_per_m2": null, "ionisation_energy_eV": null, "electron_affinity_eV": null}, "ground_state": {"method": "r²SCAN", "program": "dft", "energy_above_hull_meV_per_atom": 0, "magnetic_order": "none"}, "notes_on_the_results": {"notes": ["As cut, the slab has an electric field inside, from a polar cut or from charge that passes between its sides, and it wasn't relaxed. Another termination of this face needn't have one. Such a field tilts a slab's levels, and makes its energy depend on its thickness. So its figures are unreliable, and none is given as a value."], "on_the_method": {"known_error": "None applies, since it gives no value."}}, "run_times": {"this_property": ["The learned potential PET-OMat, first guess at the structure, which DFT may not use (28 atoms): 14 s on 4 vCPUs (AMD EPYC).", "The learned potential PET-OMat, screening and relaxations of candidate slabs, 8 runs: from 7 s (at most 128 atoms) to 7.8 min (at most 200 atoms, 8 faces) on 16 vCPUs, summing to 19 min.", "r²SCAN relaxation in a fixed cell, 5 runs (cell with vacuum): from 57 s (168 atoms, 3 k-points, 4 steps) to 5.5 min (252 atoms, 7 k-points, 5 steps) on 16 vCPUs (AMD EPYC), summing to 14 min.", "r²SCAN single point, 20 runs: from 8 s (28 atoms, 56 k-points) to 16 min (252 atoms, 20 k-points, cell with vacuum) on 16 vCPUs (AMD EPYC), summing to 1.7 h.", "r²SCAN single point, 4 runs (28 atoms): from 32 s (56 k-points) to 45 s (100 k-points) on 4 vCPUs (AMD EPYC), summing to 2.4 min.", "r²SCAN single point with band energies, 2 runs (252 atoms, cell with vacuum): 6.3 min (4 k-points, bands at 13 k-points) and 15 min (20 k-points, bands at 14 k-points) on 16 vCPUs (AMD EPYC).", "r²SCAN single point with band energies (28 atoms, 36 k-points, bands at 1 k-point): 13 s on 4 vCPUs (AMD EPYC).", "HSE06 single point, 3 runs: from 22 s (28 atoms, 36 k-points) to 13 min (168 atoms, 4 k-points, cell with vacuum) on 16 vCPUs, summing to 20 min.", "Together these used 47 vCPU-hours.", "These runs were for 6 cuts of its faces together."]}}